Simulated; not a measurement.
{"material": "Fm-3m BaTe(100) on P6₃mc CdSe(10-10)", "family": "junctions of semiconductors and insulators", "design": {"substrate": "CdSe", "film": "BaTe", "fit": 1}, "method": "One abrupt interface between two stoichiometric slabs in vacuum, at 0 K, with the film strained to the substrate. Indices are on the axes of each space group's standard setting. Each crystal was relaxed beforehand in r²SCAN+rVV10 in VASP. The learned potential PET-MAD ranked its faces and endings, and with D3 chose the arrangement, and but for magnetic metals and some other magnets set the film's thinning and inner displacements and each slab's far face, which DFT holds as they are. r²SCAN+rVV10 in our DFT code (PAW, 480 eV, dipole correction) relaxed up to 6 Å on each side of the interface, and the same atoms of each slab alone, for up to three pairs of endings. The values are those of the pair with the highest work of separation less the cost of its two cuts, which is the potential's less what the bare slabs gain in DFT. Band edges are those of the unstrained bulk crystals in HSE06, plus any spin–orbit shift from r²SCAN in VASP, lined up by the atoms' potentials in each slab's middle, and followed to the interface along any field there.", "check_against_measurements": {"summary": "The valence offsets were compared with published measurements on 103 pairs, whatever face was measured, and the conduction offsets on 40, many of them derived from measured gaps. They were 0.91 and 0.93 eV off (root mean square). Half of the valence offsets were within 0.38 eV, but 19 missed by over 1 eV, and the worst by 3.9 eV. Sorted afterwards, those with a face that is said to be made neutral by a partly filled plane, or with a warning of a field, did no better than predicting no change, and those with a gap of over 6 eV were about 1.2 eV off. The work and the dipole are unchecked. About a fifth of the library was added after this comparison: most of its magnets, ordered alloys and semimetals, every crystal of over 24 atoms, and those with Pr, Nd or a noble gas.", "properties": {"valence offset": {"bar": "missed, with a mean error in a change of 0.92 eV, against a bar of 0.35 and 1.76 for predicting no change", "least_change_taken_as_resolved": "0.95 eV"}, "conduction offset": {"bar": "missed, with a mean error in a change of 0.70 eV, against a bar of 0.35 and 1.42 for predicting no change", "least_change_taken_as_resolved": "0.95 eV"}}}, "known_limit": "Our DFT code often warns that a k-mesh, which is shifted off Γ, lacks the crystal's symmetry. For 107 bulk crystals with that warning, the HSE06 gaps were within 0.1 eV of VASP's. Its effect on the slabs is untested.", "warnings": ["Nothing tests how far the two crystals would react in time, or whether this interface could be grown. Other faces, endings or oxygen contents can give very different values."], "substrate": {"formula": "CdSe", "space_group": "P6_3mc", "lattice_lengths_A": [4.328, 4.328, 7.049], "face": "(10-10)", "cells_in_the_ending": 1, "outer_planes_before_relaxing": "CdSe, CdSe at 1.2 Å", "on_the_relaxed_bare_face": "each element's outermost atom lies at a depth of 0.0 Å for Se and 0.8 Å for Cd", "hse06_gap_eV": 1.46, "r2scan_rvv10_gap_without_spin_orbit_coupling_eV": 1.08, "spin_orbit_coupling_included": true, "bare_ionisation_energy_eV": 6.23, "bare_electron_affinity_eV": 4.77}, "film": {"formula": "BaTe", "space_group": "Fm-3m", "lattice_lengths_A": [7.02, 7.02, 7.02], "face": "(100)", "cells_in_the_ending": 1, "outer_planes_before_relaxing": "BaTe, BaTe at 3.5 Å", "on_the_relaxed_bare_face": "each element's outermost atom lies at a depth of 0.0 Å for Te and 0.1 Å for Ba", "note": "The lattice lengths are the unstrained crystal's, and the bare levels the strained film's.", "hse06_gap_eV": 2.04, "r2scan_rvv10_gap_without_spin_orbit_coupling_eV": 1.92, "spin_orbit_coupling_included": true, "bare_ionisation_energy_eV": 4.61, "bare_electron_affinity_eV": 2.57}, "fit": "6 cells of BaTe(100) on 5 of CdSe(10-10), with [001] along [0001], in 152.5 Å² and 192 atoms; the film is strained by +2.8% and +0.4% in the plane and −0.2% along its normal", "values": {"valence_offset_eV": 0.48, "conduction_offset_eV": 1.06, "work_of_separation_J_per_m2": 0.44, "shortest_distance_across_A": 2.84, "interface_dipole_eV": -1.14, "alignment": "staggered (type II), with the lower conduction edge in CdSe and the higher valence edge in BaTe"}, "standard_errors": {}, "definitions": {"valence_offset_eV": "The film's valence edge less the substrate's.", "conduction_offset_eV": "The film's conduction edge less the substrate's.", "work_of_separation_J_per_m2": "The energy to part the interface into two relaxed slabs, with the film still strained.", "shortest_distance_across_A": "The shortest distance between an atom of the substrate and one of the film.", "interface_dipole_eV": "How far joining raises the film's levels against the substrate's, from where a common vacuum level puts them."}, "search": ["the learned potential PET-MAD, with D3's dispersion, relaxed 32 placings, and has a work of separation of 0.46 J/m² for this one", "CdSe ends, before relaxing and in one cell of its face, in CdSe, CdSe at 1.2 Å", "BaTe ends, before relaxing and in one cell of its face, in BaTe, BaTe at 3.5 Å"], "other_endings": [], "bonding": "shortest distance across 2.84 Å (Te–Cd, the film's atom first); contacts within 1.17 times their covalent radii and 0.7 Å of both atoms' shortest: Te–Cd 2.0 per nm² at 2.84–2.95 Å, Ba–Se 3.3 per nm² at 3.28–3.44 Å, Ba–Cd 1.3 per nm² at 3.98 Å", "structure": {"cell_A": [[0.0, 7.049, 0.0], [-21.642, 0.0, 0.0], [0.0, 0.0, 53.76]], "symbols": "Cd Se Cd Se Cd Se Cd Se Cd Se Cd Se Cd Se Cd Se Cd Se Cd Se Cd Se Cd Se Cd Se Cd Se Cd Se Cd Se Cd Se Cd Se Cd Se Cd Se Cd Se Cd Se Cd Se Cd Se Cd Se Cd Se Cd Se Cd Se Cd Se Cd Se Cd Se Cd Se Cd Se Cd Se Cd Se Cd Se Cd Se Cd Se Cd Se Cd Se Cd Se Cd Se Cd Se Cd Se Cd Se Cd Se Cd Se Cd Se Cd Se Cd Se Cd Se Cd Se Cd Se Cd Se Cd Se Cd Se Cd Se Cd Se Cd Se Cd Se Ba Te Ba Te Ba Te Ba Te Ba Te Ba Te Ba Te Ba Te Ba Te Ba Te Ba Te Ba Te Ba Te Ba Te Ba Te Ba Te Ba Te Ba Te Ba Te Ba Te Ba Te Ba Te Ba Te Ba Te Ba Te Ba Te Ba Te Ba Te Ba Te Ba Te Ba Te Ba Te Ba Te Ba Te Ba Te Ba Te", "substrate_atoms": 120, "positions_from_the_learned_potential_A": [[-15.15, 6.54, 7.46], [-15.15, 4.15, 6.62], [-17.31, 3.52, 7.97], [-17.31, 0.8, 8.09], [-12.98, 7.0, 10.61], [-12.99, 4.35, 10.53], [-15.15, 3.52, 11.8], [-15.15, 0.87, 11.8], [-15.15, 7.05, 14.3], [-15.15, 4.39, 14.3], [-17.31, 3.52, 15.55], [-17.31, 0.87, 15.55], [-12.99, 7.05, 18.05], [-12.99, 4.39, 18.05], [-15.15, 3.52, 19.3], [-15.15, 0.87, 19.3], [-15.15, 7.05, 21.8], [-15.15, 4.39, 21.8], [-17.33, 3.54, 22.96], [-17.31, 0.91, 22.99], [-13.1, 0.02, 25.53], [-12.85, 4.39, 25.57], [-15.19, 3.38, 25.87], [-15.21, 1.0, 26.8], [-10.82, 6.54, 7.46], [-10.82, 4.15, 6.62], [-12.99, 3.52, 7.97], [-12.98, 0.8, 8.09], [-8.66, 7.0, 10.61], [-8.66, 4.35, 10.53], [-10.82, 3.52, 11.8], [-10.82, 0.87, 11.8], [-10.82, 7.05, 14.3], [-10.82, 4.39, 14.3], [-12.99, 3.52, 15.55], [-12.99, 0.87, 15.55], [-8.66, 7.05, 18.05], [-8.66, 4.39, 18.05], [-10.82, 3.52, 19.3], [-10.82, 0.87, 19.3], [-10.82, 7.05, 21.8], [-10.82, 4.39, 21.8], [-12.96, 3.52, 23.03], [-13.0, 0.87, 23.03], [-8.54, 0.01, 25.52], [-8.78, 4.38, 25.58], [-10.83, 3.14, 26.89], [-10.82, 0.54, 26.69], [-6.49, 6.54, 7.46], [-6.49, 4.15, 6.62], [-8.66, 3.52, 7.97], [-8.66, 0.8, 8.09], [-4.33, 7.0, 10.61], [-4.33, 4.35, 10.53], [-6.49, 3.52, 11.8], [-6.49, 0.87, 11.8], [-6.49, 7.05, 14.3], [-6.49, 4.39, 14.3], [-8.66, 3.52, 15.55], [-8.66, 0.87, 15.55], [-4.33, 7.05, 18.05], [-4.33, 4.39, 18.05], [-6.49, 3.52, 19.3], [-6.49, 0.87, 19.3], [-6.49, 7.05, 21.8], [-6.49, 4.39, 21.8], [-8.68, 3.52, 23.03], [-8.64, 0.87, 23.03], [-4.28, 0.21, 25.49], [-4.21, 4.54, 25.44], [-6.44, 3.37, 25.87], [-6.43, 0.99, 26.8], [-2.16, 6.54, 7.46], [-2.16, 4.15, 6.62], [-4.33, 3.52, 7.97], [-4.33, 0.8, 8.09], [-21.64, 7.0, 10.61], [-0.0, 4.35, 10.53], [-2.16, 3.52, 11.8], [-2.16, 0.87, 11.8], [-2.16, 7.05, 14.3], [-2.16, 4.39, 14.3], [-4.33, 3.52, 15.55], [-4.33, 0.87, 15.55], [-0.0, 7.05, 18.05], [-0.0, 4.39, 18.05], [-2.16, 3.52, 19.3], [-2.16, 0.87, 19.3], [-2.16, 7.05, 21.8], [-2.16, 4.39, 21.8], [-4.31, 3.54, 22.96], [-4.34, 0.91, 22.98], [-0.0, 6.76, 25.54], [-21.64, 4.1, 25.86], [-2.44, 3.21, 26.85], [-2.11, 0.6, 26.87], [-19.48, 6.54, 7.46], [-19.48, 4.15, 6.62], [-21.64, 3.52, 7.97], [-21.64, 0.8, 8.09], [-17.31, 7.0, 10.61], [-17.31, 4.35, 10.53], [-19.48, 3.52, 11.8], [-19.48, 0.87, 11.8], [-19.48, 7.05, 14.3], [-19.48, 4.39, 14.3], [-21.64, 3.52, 15.55], [-21.64, 0.87, 15.55], [-17.31, 7.05, 18.05], [-17.31, 4.39, 18.05], [-19.48, 3.52, 19.3], [-19.48, 0.87, 19.3], [-19.48, 7.05, 21.8], [-19.48, 4.39, 21.8], [-21.64, 3.49, 23.2], [-0.0, 0.8, 23.1], [-17.36, 0.21, 25.49], [-17.43, 4.54, 25.44], [-19.21, 3.2, 26.86], [-19.54, 0.59, 26.86], [-7.23, 6.28, 47.05], [-7.23, 2.76, 47.14], [-7.23, 2.76, 43.67], [-7.23, 6.28, 43.65], [-7.23, 6.28, 40.16], [-7.23, 2.76, 40.16], [-7.23, 2.76, 36.66], [-7.23, 6.28, 36.66], [-7.22, 6.24, 33.16], [-7.21, 2.71, 33.17], [-7.23, 2.62, 29.69], [-7.28, 6.07, 29.8], [-14.44, 6.28, 47.05], [-14.44, 2.76, 47.14], [-14.44, 2.76, 43.67], [-14.45, 6.28, 43.65], [-14.45, 6.28, 40.16], [-14.45, 2.76, 40.16], [-14.45, 2.76, 36.66], [-14.45, 6.28, 36.66], [-14.45, 6.24, 33.16], [-14.46, 2.71, 33.18], [-14.44, 2.61, 29.7], [-14.4, 6.07, 29.8], [-10.84, 2.76, 47.05], [-10.83, 6.28, 47.14], [-10.83, 6.28, 43.67], [-10.84, 2.76, 43.65], [-10.84, 2.76, 40.16], [-10.84, 6.28, 40.16], [-10.84, 6.28, 36.66], [-10.84, 2.76, 36.66], [-10.84, 2.8, 33.19], [-10.84, 6.34, 33.22], [-10.84, 6.38, 29.73], [-10.84, 2.95, 29.74], [-0.01, 6.28, 47.05], [-0.01, 2.76, 47.14], [-0.01, 2.76, 43.67], [-0.02, 6.28, 43.65], [-0.02, 6.28, 40.16], [-0.02, 2.76, 40.16], [-0.02, 2.76, 36.66], [-0.02, 6.28, 36.66], [-0.01, 6.23, 33.16], [-0.02, 2.7, 33.16], [-0.01, 2.53, 29.66], [-0.01, 6.05, 29.82], [-18.05, 2.76, 47.05], [-18.05, 6.28, 47.14], [-18.05, 6.28, 43.67], [-18.05, 2.76, 43.65], [-18.05, 2.76, 40.16], [-18.05, 6.28, 40.16], [-18.05, 6.28, 36.66], [-18.05, 2.76, 36.66], [-18.08, 2.8, 33.13], [-18.05, 6.34, 33.15], [-18.04, 6.41, 29.59], [-18.1, 2.96, 29.6], [-3.62, 2.76, 47.05], [-3.62, 6.28, 47.14], [-3.62, 6.28, 43.67], [-3.62, 2.76, 43.65], [-3.62, 2.76, 40.16], [-3.62, 6.28, 40.16], [-3.62, 6.28, 36.66], [-3.62, 2.76, 36.66], [-3.59, 2.8, 33.13], [-3.62, 6.34, 33.15], [-3.62, 6.41, 29.58], [-3.57, 2.96, 29.59]], "relaxed_positions_A": [[-15.15, 6.54, 7.46], [-15.15, 4.15, 6.62], [-17.31, 3.52, 7.97], [-17.31, 0.8, 8.09], [-12.98, 7.0, 10.61], [-12.99, 4.35, 10.53], [-15.15, 3.52, 11.8], [-15.15, 0.87, 11.8], [-15.15, 7.05, 14.3], [-15.15, 4.39, 14.3], [-17.31, 3.52, 15.55], [-17.31, 0.87, 15.55], [-12.99, 7.05, 18.05], [-12.99, 4.39, 18.05], [-15.15, 3.52, 19.3], [-15.15, 0.87, 19.3], [-15.15, 7.05, 21.8], [-15.15, 4.39, 21.8], [-17.34, 3.55, 22.99], [-17.31, 0.92, 22.97], [-13.1, 0.01, 25.54], [-12.86, 4.38, 25.56], [-15.2, 3.37, 25.88], [-15.21, 0.99, 26.79], [-10.82, 6.54, 7.46], [-10.82, 4.15, 6.62], [-12.99, 3.52, 7.97], [-12.98, 0.8, 8.09], [-8.66, 7.0, 10.61], [-8.66, 4.35, 10.53], [-10.82, 3.52, 11.8], [-10.82, 0.87, 11.8], [-10.82, 7.05, 14.3], [-10.82, 4.39, 14.3], [-12.99, 3.52, 15.55], [-12.99, 0.87, 15.55], [-8.66, 7.05, 18.05], [-8.66, 4.39, 18.05], [-10.82, 3.52, 19.3], [-10.82, 0.87, 19.3], [-10.82, 7.05, 21.8], [-10.82, 4.39, 21.8], [-12.96, 3.52, 23.04], [-13.0, 0.87, 23.02], [-8.54, 0.0, 25.54], [-8.79, 4.38, 25.57], [-10.82, 3.16, 26.9], [-10.82, 0.56, 26.68], [-6.49, 6.54, 7.46], [-6.49, 4.15, 6.62], [-8.66, 3.52, 7.97], [-8.66, 0.8, 8.09], [-4.33, 7.0, 10.61], [-4.33, 4.35, 10.53], [-6.49, 3.52, 11.8], [-6.49, 0.87, 11.8], [-6.49, 7.05, 14.3], [-6.49, 4.39, 14.3], [-8.66, 3.52, 15.55], [-8.66, 0.87, 15.55], [-4.33, 7.05, 18.05], [-4.33, 4.39, 18.05], [-6.49, 3.52, 19.3], [-6.49, 0.87, 19.3], [-6.49, 7.05, 21.8], [-6.49, 4.39, 21.8], [-8.68, 3.52, 23.05], [-8.65, 0.87, 23.02], [-4.28, 0.21, 25.48], [-4.21, 4.55, 25.44], [-6.44, 3.37, 25.88], [-6.44, 0.98, 26.79], [-2.16, 6.54, 7.46], [-2.16, 4.15, 6.62], [-4.33, 3.52, 7.97], [-4.33, 0.8, 8.09], [-21.64, 7.0, 10.61], [-0.0, 4.35, 10.53], [-2.16, 3.52, 11.8], [-2.16, 0.87, 11.8], [-2.16, 7.05, 14.3], [-2.16, 4.39, 14.3], [-4.33, 3.52, 15.55], [-4.33, 0.87, 15.55], [0.0, 7.05, 18.05], [0.0, 4.39, 18.05], [-2.16, 3.52, 19.3], [-2.16, 0.87, 19.3], [-2.16, 7.05, 21.8], [-2.16, 4.39, 21.8], [-4.31, 3.55, 22.98], [-4.33, 0.92, 22.96], [-0.0, 6.75, 25.56], [-21.64, 4.09, 25.85], [-2.42, 3.21, 26.87], [-2.11, 0.6, 26.84], [-19.48, 6.54, 7.46], [-19.48, 4.15, 6.62], [-21.64, 3.52, 7.97], [-21.64, 0.8, 8.09], [-17.31, 7.0, 10.61], [-17.31, 4.35, 10.53], [-19.48, 3.52, 11.8], [-19.48, 0.87, 11.8], [-19.48, 7.05, 14.3], [-19.48, 4.39, 14.3], [-21.64, 3.52, 15.55], [-21.64, 0.87, 15.55], [-17.31, 7.05, 18.05], [-17.31, 4.39, 18.05], [-19.48, 3.52, 19.3], [-19.48, 0.87, 19.3], [-19.48, 7.05, 21.8], [-19.48, 4.39, 21.8], [-21.64, 3.48, 23.21], [-0.0, 0.8, 23.1], [-17.36, 0.21, 25.48], [-17.43, 4.55, 25.44], [-19.23, 3.21, 26.87], [-19.54, 0.6, 26.84], [-7.23, 6.29, 47.06], [-7.23, 2.77, 47.15], [-7.22, 2.76, 43.68], [-7.23, 6.29, 43.66], [-7.23, 6.29, 40.17], [-7.23, 2.76, 40.17], [-7.23, 2.76, 36.67], [-7.23, 6.29, 36.67], [-7.22, 6.25, 33.18], [-7.21, 2.71, 33.16], [-7.23, 2.62, 29.71], [-7.27, 6.08, 29.79], [-14.44, 6.29, 47.06], [-14.44, 2.77, 47.15], [-14.44, 2.76, 43.68], [-14.44, 6.29, 43.66], [-14.44, 6.29, 40.17], [-14.44, 2.76, 40.17], [-14.44, 2.76, 36.67], [-14.44, 6.29, 36.67], [-14.45, 6.25, 33.18], [-14.46, 2.71, 33.16], [-14.44, 2.62, 29.72], [-14.4, 6.08, 29.79], [-10.83, 2.76, 47.06], [-10.83, 6.29, 47.15], [-10.83, 6.29, 43.68], [-10.84, 2.77, 43.66], [-10.84, 2.76, 40.17], [-10.84, 6.29, 40.17], [-10.84, 6.29, 36.67], [-10.84, 2.76, 36.67], [-10.84, 2.81, 33.23], [-10.84, 6.34, 33.2], [-10.84, 6.39, 29.73], [-10.84, 2.96, 29.74], [-0.01, 6.29, 47.06], [-0.01, 2.77, 47.15], [-0.01, 2.76, 43.68], [-0.02, 6.29, 43.66], [-0.02, 6.29, 40.17], [-0.02, 2.76, 40.17], [-0.02, 2.76, 36.67], [-0.02, 6.29, 36.67], [-0.02, 6.23, 33.17], [-0.01, 2.7, 33.16], [-0.01, 2.55, 29.7], [-0.01, 6.06, 29.8], [-18.05, 2.76, 47.06], [-18.05, 6.29, 47.15], [-18.05, 6.29, 43.68], [-18.05, 2.77, 43.66], [-18.05, 2.76, 40.17], [-18.05, 6.29, 40.17], [-18.05, 6.29, 36.67], [-18.05, 2.76, 36.67], [-18.07, 2.81, 33.17], [-18.05, 6.34, 33.12], [-18.06, 6.41, 29.59], [-18.09, 2.97, 29.58], [-3.62, 2.76, 47.06], [-3.62, 6.29, 47.15], [-3.62, 6.29, 43.68], [-3.62, 2.77, 43.66], [-3.62, 2.76, 40.17], [-3.62, 6.29, 40.17], [-3.62, 6.29, 36.67], [-3.62, 2.76, 36.67], [-3.6, 2.81, 33.17], [-3.62, 6.34, 33.12], [-3.61, 6.41, 29.58], [-3.58, 2.97, 29.57]], "largest_force_eV_per_A": 0.044}, "run_times": ["structure search with the learned potential PET-MAD and D3 (192 atoms): 269 s on 16 vCPUs (AMD EPYC).", "r²SCAN+rVV10 potentials and edges of a bulk crystal in our DFT code, 2 runs (2 to 4 atoms): 6 to 9 s each on 16 vCPUs (AMD EPYC).", "HSE06 band edges of a bulk crystal in our DFT code, 2 runs (2 to 4 atoms): 9 to 26 s each on 16 vCPUs (AMD EPYC, Intel Xeon).", "r²SCAN+rVV10 relaxation of a slab in our DFT code, 3 runs (72 to 192 atoms): 54 to 721 s each on 16 vCPUs (AMD EPYC).", "r²SCAN+rVV10 single point of a slab in our DFT code (192 atoms): 323 s on 60 vCPUs (AMD EPYC).", "r²SCAN+rVV10 single point of a slab in our DFT code, 2 runs (72 to 120 atoms): 120 to 240 s each on 16 vCPUs (AMD EPYC, Intel Xeon)."]}